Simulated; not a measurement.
{"reaction": "NbI5 + BCl3 → NbClI4 + BCl2I", "what": "Exchange of ligands in the gas: I on Nb changes places with Cl on the B of BCl3.", "about": "One reaction of two uncharged molecules in the gas. The first is a precursor for atomic layer or chemical vapour deposition, a fragment of one or the product of its earlier exchanges, and the other a co-reactant, etchant, by-product or radical that it may meet. Such reactions run where doses overlap, and are only analogues of those on a surface. The reaction was listed by rule, so the same pair may react faster in another way, and its molecules may never have been made. Each is taken as a monomer, though some, such as BH3 and many of Al's, dimerise. Formulas show which atoms are joined, and no multiple bonds.", "method": {"program": "PySCF 2.15.1, in Gaussian basis sets with density fitting. Elements beyond Kr have scalar-relativistic core potentials, and lighter ones no relativity.", "search": "The learned potential OrbMol-v2 searched each molecule's shapes, conformers and spins. It sought the path from random guesses with the bonds half made, and by drawing the free molecules together, and followed each saddle down on both sides. Isomers of one complex are taken to interconvert freely.", "structures": "The lowest few forms of each molecule and the lowest path's saddles were relaxed in ωB97X-D3(BJ), in def2-TZVP with def2-SVP on C and H. So were that path's intermediates, and the reactants' complex and the deepest one where the potential binds them by over 34 kJ/mol, in one whole spin. That functional also gave the harmonic vibrations (by finite differences), the dipoles, the Mayer bond orders and the Hirshfeld charges, whose free atoms are spherical, spin-restricted Hartree–Fock ones.", "energies": "Single points on those structures in def2-TZVPD, with no counterpoise correction. ωB97M-V is the main method, and each molecule has the spin that is lowest in it. Open shells are unrestricted, and so is a singlet saddle, pair's complex or molecule with a partly filled d shell, where ωB97X-D3(BJ) finds that lower. Those states were tested for stability only in that functional, from which the others start. The d⁰ molecules of Cr, Ru and Os were tested too, unless a doubt says otherwise, but are taken as open shells only where all four functionals prefer that by 8 kJ/mol or more, since exact exchange favours it. Other singlet molecules are restricted and untested. r²SCAN has no exact exchange, and usually puts barriers too low. Spin–orbit coupling is left out, but for the levels of free O, OH and halogen atoms, which are from separate first-order PBE0 runs in our DFT code.", "CCSD(T)": "On restricted Hartree–Fock orbitals with a frozen core, in def2-TZVPP, plus MP2's change on going to def2-QZVPP. It isn't extrapolated to a complete basis. Transition metals' outer s and p shells, and the d shells of Ga to Br and In to I, are correlated in these valence bases with no counterpoise correction, which overbinds their saddles and complexes (by up to 26 kJ/mol, or 39%, in a few tests in MP2).", "thermal_terms": "Ideal gases at 1 bar, of rigid rotors with unscaled harmonic vibrations, each in one conformer. The entropy of modes under about 100 cm⁻¹ is damped by Grimme's formula. All the methods share these terms.", "rates": "Transition-state theory from the free reactants over each saddle, with Eckart's tunnelling. That is in series with their meeting, as hard spheres 5 Å across, and with the products' parting, by detailed balance with such a meeting (or for a single product, with its falling apart at kT/h). They're forward rates, in the limit of high pressure, with any complex in a steady state. An error of 10 kJ/mol changes one eightfold at 300 °C. The shared entropies' error can be tenfold too, and isn't in the spread."}, "known_errors": ["Against measurements on small molecules, ωB97M-V missed three of our five marks. Its reaction enthalpies are off by 7 kJ/mol on average (8%) in 27 cases with no transition metal, which passed, and by 20 (24%) in 14 with one, which missed. Its 16 rates of abstraction are off threefold on average, which passed. Its 12 other rates are off twentyfold, and their changes between like cases by 106%, which missed. The worst are its only two of transition metals: Ti(NMe2)4 with NH3 is ten million times too slow, for no known reason, and Fe(CO)4 with H2, which changes spin, 20,000 times too fast. Its 20 activation energies are off by 7 kJ/mol (42%), which missed. In that order CCSD(T), which lacks that Ti case, is off by 6%, 16%, elevenfold, eightfold and 21%. Four more cases have no calculated rate. Nearly all the rates are of silanes and germanes, and none is of Mo, W, Ru, Rh or Ir, nor of an exchange between centres, a silylation, an addition to an oxo or a transfer of O.", "In 47 random cases with a rate, most of them small, a separate search from other random starts gave one over ten times higher in 1 (2%), by 300,000 times, and over ten times lower in 2.", "DFT refines only the potential's lowest saddle for a stage, unless that fails. "], "molecules": {"NbI5": {"spin": "singlet", "reacting_bonds": ["Nb–I 2.60 Å, order 1.27"], "charges_e": ["Nb +0.46"], "dipole_D": 0.14, "symmetry_number": 6}, "BCl3": {"spin": "singlet", "reacting_bonds": ["B–Cl 1.74 Å, order 1.33"], "charges_e": ["B +0.16"], "dipole_D": 0.0, "symmetry_number": 6}, "NbClI4": {"spin": "singlet", "reacting_bonds": ["Nb–Cl 2.30 Å, order 1.17"], "charges_e": ["Nb +0.51"], "dipole_D": 0.42, "symmetry_number": 3}, "BCl2I": {"spin": "singlet", "reacting_bonds": ["B–I 2.11 Å, order 1.32"], "charges_e": ["B +0.11"], "dipole_D": 0.08, "symmetry_number": 2}}, "reaction_enthalpy_at_298_K_kJ_mol": {"ωB97M-V": 16.3, "PW6B95-D3(BJ)": 24.4, "PBE0-D3(BJ)": 21.3, "r²SCAN-D4": 15.1, "CCSD(T)": 22.6, "range": "9.3 kJ/mol, 47% of their mean size", "signs": "agree"}, "of_which_zero_point_kJ_mol": -0.6, "reaction_entropy_at_298_K_J_mol_K": 18.6, "ωB97M-V_reaction_free_energy_at_1_bar_kJ_mol": {"100 °C": 9.0, "200 °C": 6.7, "300 °C": 4.2, "400 °C": 1.6}, "paths": [{"whole_spin": "singlet", "tries": 192, "path": "The lowest found. A lower one may exist.", "stages": [{"saddle_between": "the reactants' complex and an intermediate with both the old and the new bonds, by descents in DFT", "imaginary_mode_cm-1": "99i", "enthalpy_over_the_free_reactants_at_298_K_kJ_mol": {"ωB97M-V": 6.3, "PW6B95-D3(BJ)": -1.6, "PBE0-D3(BJ)": 1.0, "r²SCAN-D4": 13.8, "range": "15.4 kJ/mol, of values near zero", "signs": "too near zero to tell"}, "of_which_zero_point_kJ_mol": 0.6, "entropy_at_298_K_J_mol_K": -178.0, "parting": ["Nb–I 2.76 Å, order 0.95", "B–Cl 1.83 Å, order 0.99"], "forming": ["Nb–Cl 2.79 Å, order 0.40", "B–I 2.69 Å, order 0.36"], "charge_on_the_first_reactants_atoms_e": 0.08, "structure_Å": "Nb 0.00 0.00 0.00; I 0.83 -1.07 -2.25; I -1.56 0.87 1.94; I 0.53 2.42 -0.82; I 2.02 -0.59 1.43; I -1.46 -2.33 0.25; Cl -2.28 0.50 -1.53; B -3.19 -1.08 -1.39; Cl -4.63 -1.03 -0.40; Cl -3.12 -2.11 -2.81"}, {"saddle_between": "an intermediate with both the old and the new bonds and the products' complex, by descents in DFT", "imaginary_mode_cm-1": "185i", "enthalpy_over_the_free_reactants_at_298_K_kJ_mol": {"ωB97M-V": 20.9, "PW6B95-D3(BJ)": 15.3, "PBE0-D3(BJ)": 17.5, "r²SCAN-D4": 29.1, "range": "13.8 kJ/mol, 67% of their mean size", "signs": "agree"}, "of_which_zero_point_kJ_mol": -0.2, "entropy_at_298_K_J_mol_K": -168.8, "parting": ["Nb–I 2.99 Å, order 0.55", "B–Cl 2.47 Å, order 0.29"], "forming": ["Nb–Cl 2.40 Å, order 0.89", "B–I 2.19 Å, order 0.99"], "charge_on_the_first_reactants_atoms_e": 0.16, "structure_Å": "Nb 0.00 0.00 0.00; I 0.68 2.03 1.55; I -0.90 -1.33 2.07; I -2.70 1.27 0.19; I 2.34 -0.99 -0.29; I -1.26 -1.62 -1.66; Cl -2.93 1.89 -3.09; B -2.26 2.46 -1.60; Cl 0.03 1.57 -1.81; Cl -1.90 4.14 -1.34"}], "lowest_complexes_found": [{"what": "an intermediate with both the old and the new bonds", "enthalpy_over_the_free_reactants_at_298_K_kJ_mol": {"ωB97M-V": 8.5, "PW6B95-D3(BJ)": 1.2, "PBE0-D3(BJ)": 1.3, "r²SCAN-D4": 17.5, "range": "16.3 kJ/mol, of values near zero", "signs": "too near zero to tell"}, "entropy_at_298_K_J_mol_K": -165.6, "parting": ["Nb–I 2.85 Å, order 0.77", "B–Cl 1.91 Å, order 0.85"], "forming": ["Nb–Cl 2.64 Å, order 0.54", "B–I 2.34 Å, order 0.73"], "charge_on_the_first_reactants_atoms_e": 0.22}]}], "rates": {"°C": [100, 200, 300, 400], "log10_rate_constant_cm3_per_molecule_and_s": {"ωB97M-V": [-18.3, -17.6, -17.1, -16.8], "PW6B95-D3(BJ)": [-17.5, -17.0, -16.6, -16.3], "PBE0-D3(BJ)": [-17.8, -17.2, -16.8, -16.5], "r²SCAN-D4": [-19.4, -18.5, -17.9, -17.4], "range": [1.9, 1.5, 1.3, 1.1]}, "ωB97M-V_log10_chance_per_collision": [-8.6, -8.0, -7.5, -7.2], "ωB97M-V_limited_at_300_°C_by": "a saddle", "ωB97M-V_tunnelling_factor_at_the_highest_saddle": [1.0, 1.0, 1.0, 1.0]}, "run_times": ["search over shapes, conformers and spins, with the learned potential OrbMol-v2, 4 runs (4 to 6 atoms): 11 to 25 s each on 4 vCPUs (AMD EPYC).", "ωB97X-D3(BJ) relaxations and vibrations, and single points in four functionals, in PySCF, 3 runs (4 to 6 atoms): 74 to 2,190 s each on 8 vCPUs (AMD EPYC, Intel Xeon).", "ωB97X-D3(BJ) relaxations and vibrations, and single points in four functionals, in PySCF (4 atoms): 66 s on 4 vCPUs (AMD EPYC).", "search for a reaction's path, with the learned potential OrbMol-v2, 2 runs (10 atoms): 283 to 322 s each on 16 vCPUs (AMD EPYC).", "ωB97X-D3(BJ) saddle search and vibrations, and single points in four functionals, in PySCF, 2 runs (10 atoms): 7,195 to 13,054 s each on 16 vCPUs (AMD EPYC).", "ωB97X-D3(BJ) relaxation of a complex, its vibrations, and single points in four functionals, in PySCF (10 atoms): 2,914 s on 16 vCPUs (AMD EPYC).", "CCSD(T) in a triple-zeta basis, and MP2 in that and a quadruple-zeta one, in PySCF (6 atoms): 2,899 s on 32 vCPUs (AMD EPYC).", "CCSD(T) in a triple-zeta basis, and MP2 in that and a quadruple-zeta one, in PySCF (4 atoms): 63 s on 4 vCPUs (AMD EPYC).", "CCSD(T) in a triple-zeta basis, and MP2 in that and a quadruple-zeta one, in PySCF (6 atoms): 3,203 s on 16 vCPUs (AMD EPYC).", "CCSD(T) in a triple-zeta basis, and MP2 in that and a quadruple-zeta one, in PySCF (4 atoms): 91 s on 8 vCPUs (AMD EPYC)."]}